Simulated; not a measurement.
{"material": "Fd-3m ZnGa₂O₄(110) on F-43m NbFeSb(110)", "family": "junctions of semiconductors and insulators", "design": {"substrate": "NbFeSb", "film": "ZnGa2O4", "fit": 1}, "method": "One abrupt interface between two stoichiometric slabs in vacuum, at 0 K, with the film strained to the substrate. Indices are on the axes of each space group's standard setting. Each crystal was relaxed beforehand in r²SCAN+rVV10 in VASP. The learned potential PET-MAD ranked its faces and endings, and with D3 chose the arrangement, and but for magnetic metals and some other magnets set the film's thinning and inner displacements and each slab's far face, which DFT holds as they are. r²SCAN+rVV10 in our DFT code (PAW, 480 eV, dipole correction) relaxed up to 6 Å on each side of the interface, and the same atoms of each slab alone, for up to three pairs of endings. The values are those of the pair with the highest work of separation less the cost of its two cuts, which is the potential's less what the bare slabs gain in DFT. Band edges are those of the unstrained bulk crystals in HSE06, plus any spin–orbit shift from r²SCAN in VASP, lined up by the atoms' potentials in each slab's middle, and followed to the interface along any field there.", "check_against_measurements": {"summary": "The valence offsets were compared with published measurements on 103 pairs, whatever face was measured, and the conduction offsets on 40, many of them derived from measured gaps. They were 0.91 and 0.93 eV off (root mean square). Half of the valence offsets were within 0.38 eV, but 19 missed by over 1 eV, and the worst by 3.9 eV. Sorted afterwards, those with a face that is said to be made neutral by a partly filled plane, or with a warning of a field, did no better than predicting no change, and those with a gap of over 6 eV were about 1.2 eV off. The work and the dipole are unchecked. About a fifth of the library was added after this comparison: most of its magnets, ordered alloys and semimetals, every crystal of over 24 atoms, and those with Pr, Nd or a noble gas.", "properties": {"valence offset": {"bar": "missed, with a mean error in a change of 0.92 eV, against a bar of 0.35 and 1.76 for predicting no change", "least_change_taken_as_resolved": "0.95 eV"}, "conduction offset": {"bar": "missed, with a mean error in a change of 0.70 eV, against a bar of 0.35 and 1.42 for predicting no change", "least_change_taken_as_resolved": "0.95 eV"}}}, "known_limit": "Our DFT code often warns that a k-mesh, which is shifted off Γ, lacks the crystal's symmetry. For 107 bulk crystals with that warning, the HSE06 gaps were within 0.1 eV of VASP's. Its effect on the slabs is untested.", "warnings": ["Nothing tests how far the two crystals would react in time, or whether this interface could be grown. Other faces, endings or oxygen contents can give very different values."], "caution": "Some of these results are doubtful; see the notes after them.", "substrate": {"formula": "NbFeSb", "space_group": "F-43m", "lattice_lengths_A": [5.91, 5.91, 5.91], "face": "(110)", "cells_in_the_ending": 1, "outer_planes_before_relaxing": "NbFeSb, NbFeSb at 2.1 Å", "on_the_relaxed_bare_face": "each element's outermost atom lies at a depth of 0.0 Å for Sb, 0.3 Å for Nb and 0.3 Å for Fe", "hse06_gap_eV": 1.26, "r2scan_rvv10_gap_without_spin_orbit_coupling_eV": 0.75, "spin_orbit_coupling_included": true, "bare_ionisation_energy_eV": 4.71, "bare_electron_affinity_eV": 3.45}, "film": {"formula": "ZnGa2O4", "space_group": "Fd-3m", "lattice_lengths_A": [8.322, 8.322, 8.322], "face": "(110)", "cells_in_the_ending": 1, "outer_planes_before_relaxing": "GaO₂, Zn₂Ga₂O₄ at 1.6 Å, Ga₂O₄ at 3.1 Å (the cut goes through a plane of Ga₂O₄, and leaves it partly filled, with GaO₂)", "on_the_relaxed_bare_face": "each element's outermost atom lies at a depth of 0.0 Å for O, 0.4 Å for Ga and 1.4 Å for Zn", "note": "The lattice lengths are the unstrained crystal's, and the bare levels the strained film's.", "hse06_gap_eV": 4.42, "r2scan_rvv10_gap_without_spin_orbit_coupling_eV": 3.2, "spin_orbit_coupling_included": true, "bare_ionisation_energy_eV": 8.61, "bare_electron_affinity_eV": 4.19}, "fit": "1 cell of ZnGa₂O₄(110) on 2 of NbFeSb(110), with [1-10] along [001], in 49.4 Å² and 164 atoms; the film is strained by +0.4% and +0.4% in the plane and −0.2% along its normal", "values": {"valence_offset_eV": -3.12, "conduction_offset_eV": 0.04, "work_of_separation_J_per_m2": 2.29, "shortest_distance_across_A": 1.91, "interface_dipole_eV": 0.78, "alignment": "between types I and II, as the two conduction edges are nearly level"}, "standard_errors": {}, "definitions": {"valence_offset_eV": "The film's valence edge less the substrate's.", "conduction_offset_eV": "The film's conduction edge less the substrate's.", "work_of_separation_J_per_m2": "The energy to part the interface into two relaxed slabs, with the film still strained.", "shortest_distance_across_A": "The shortest distance between an atom of the substrate and one of the film.", "interface_dipole_eV": "How far joining raises the film's levels against the substrate's, from where a common vacuum level puts them."}, "search": ["the learned potential PET-MAD, with D3's dispersion, relaxed 32 placings, and has a work of separation of 2.31 J/m² for this one", "NbFeSb ends, before relaxing and in one cell of its face, in NbFeSb, NbFeSb at 2.1 Å", "ZnGa₂O₄ ends, before relaxing and in one cell of its face, in GaO₂, Zn₂Ga₂O₄ at 1.6 Å, Ga₂O₄ at 3.1 Å (the cut goes through a plane of Ga₂O₄, and leaves it partly filled, with GaO₂)"], "other_endings": [], "bonding": "shortest distance across 1.91 Å (O–Nb, the film's atom first); contacts within 1.17 times their covalent radii and 0.7 Å of both atoms' shortest: O–Nb 4.0 per nm² at 1.91–1.98 Å, Ga–Fe 2.0 per nm² at 2.37 Å", "structure": {"cell_A": [[0.0, 5.91, 0.0], [-8.358, 0.0, 0.0], [0.0, 0.0, 57.6]], "symbols": "Nb Fe Sb Nb Fe Sb Nb Fe Sb Nb Fe Sb Nb Fe Sb Nb Fe Sb Nb Fe Sb Nb Fe Sb Nb Fe Sb Nb Fe Sb Nb Fe Sb Nb Fe Sb Nb Fe Sb Nb Fe Sb Nb Fe Sb Nb Fe Sb Nb Fe Sb Nb Fe Sb Nb Fe Sb Nb Fe Sb Nb Fe Sb Nb Fe Sb O Ga O Zn Zn Ga Ga O O O O O O Ga Ga O O Zn Zn Ga Ga O O O O O O Ga Ga O O Zn Zn Ga Ga O O O O O O Ga Ga O O Zn Zn Ga Ga O O O O O O Ga Ga O O Zn Zn Ga Ga O O O O O O Ga Ga O O Zn Zn Ga Ga O O O O O O Ga Ga O O Zn Zn Ga Ga O O O O O Ga O", "substrate_atoms": 66, "positions_from_the_learned_potential_A": [[-4.18, 0.05, 7.29], [-2.09, 1.48, 7.35], [-4.18, 3.04, 7.0], [-2.09, 2.96, 9.2], [-4.18, 4.49, 9.26], [-2.09, 0.0, 9.33], [-4.18, 0.02, 11.39], [-2.09, 1.49, 11.4], [-4.18, 2.97, 11.33], [-2.09, 2.96, 13.45], [-4.18, 4.43, 13.45], [-2.09, 5.91, 13.45], [-4.18, 0.0, 15.54], [-2.09, 1.48, 15.54], [-4.18, 2.96, 15.54], [-2.09, 2.96, 17.63], [-4.18, 4.43, 17.63], [-2.09, 0.0, 17.63], [-4.18, 0.0, 19.72], [-2.09, 1.48, 19.72], [-4.18, 2.96, 19.72], [-2.09, 2.96, 21.81], [-4.18, 4.43, 21.81], [-2.09, 0.0, 21.81], [-4.17, 0.02, 23.91], [-2.09, 1.48, 23.88], [-4.17, 2.98, 23.92], [-2.09, 2.97, 26.05], [-4.18, 4.47, 25.99], [-2.08, 0.0, 26.0], [-4.17, 0.23, 28.06], [-2.08, 1.63, 27.94], [-4.23, 3.06, 28.18], [-0.0, 0.05, 7.29], [-6.27, 1.48, 7.35], [-0.0, 3.04, 7.0], [-6.27, 2.96, 9.2], [-8.36, 4.49, 9.26], [-6.27, 0.0, 9.33], [-8.36, 0.02, 11.39], [-6.27, 1.49, 11.4], [-0.0, 2.97, 11.33], [-6.27, 2.96, 13.45], [0.0, 4.43, 13.45], [-6.27, 5.91, 13.45], [-8.36, 0.0, 15.54], [-6.27, 1.48, 15.54], [0.0, 2.96, 15.54], [-6.27, 2.96, 17.63], [-8.36, 4.43, 17.63], [-6.27, 0.0, 17.63], [0.0, 0.0, 19.72], [-6.27, 1.48, 19.72], [-8.36, 2.96, 19.72], [-6.27, 2.96, 21.81], [0.0, 4.43, 21.81], [-6.27, 0.0, 21.81], [-0.01, 0.02, 23.9], [-6.27, 1.49, 23.86], [-0.01, 2.97, 23.92], [-6.28, 3.0, 25.99], [-8.36, 4.47, 25.97], [-6.28, 0.0, 25.95], [-8.36, 0.23, 28.12], [-6.29, 1.49, 27.93], [-8.3, 3.13, 28.2], [-4.61, 0.04, 50.6], [-6.3, 0.03, 50.18], [-8.19, 0.03, 50.22], [-3.28, 0.03, 49.22], [-5.54, 2.99, 48.6], [-0.21, 4.6, 48.83], [-0.21, 1.38, 48.82], [-6.56, 1.43, 48.85], [-2.04, 1.55, 48.91], [-6.55, 4.54, 48.86], [-2.05, 4.43, 48.91], [-8.32, 0.03, 47.46], [-0.17, 2.99, 47.73], [-2.24, 2.99, 47.66], [-6.35, 0.03, 47.38], [-4.4, 0.03, 47.35], [-4.17, 2.99, 47.35], [-7.44, 2.99, 46.02], [-1.24, 0.03, 45.95], [-4.23, 1.5, 46.01], [-4.23, 4.48, 46.01], [-2.28, 4.31, 46.02], [-6.25, 4.57, 45.99], [-2.28, 1.67, 46.02], [-6.25, 1.4, 45.99], [-4.17, 2.99, 44.68], [-4.37, 0.03, 44.68], [-6.36, 0.03, 44.55], [-2.18, 2.99, 44.55], [-0.19, 2.99, 44.42], [-8.35, 0.03, 44.42], [-3.22, 0.03, 43.08], [-5.32, 2.99, 43.08], [-0.09, 4.47, 43.08], [-0.09, 1.51, 43.08], [-6.46, 1.38, 43.08], [-2.08, 1.64, 43.08], [-6.46, 4.6, 43.08], [-2.08, 4.33, 43.08], [-8.35, 0.03, 41.74], [-0.19, 2.99, 41.74], [-2.18, 2.99, 41.61], [-6.36, 0.03, 41.61], [-4.37, 0.03, 41.48], [-4.17, 2.99, 41.48], [-7.4, 2.99, 40.14], [-1.14, 0.04, 40.14], [-4.27, 1.51, 40.14], [-4.27, 4.47, 40.14], [-2.28, 4.33, 40.14], [-6.26, 4.6, 40.14], [-2.28, 1.65, 40.14], [-6.26, 1.37, 40.14], [-4.17, 2.99, 38.81], [-4.37, 0.03, 38.81], [-6.36, 0.03, 38.68], [-2.18, 2.99, 38.68], [-0.19, 2.99, 38.54], [-8.35, 0.03, 38.54], [-3.22, 0.03, 37.21], [-5.32, 2.99, 37.21], [-0.09, 4.47, 37.21], [-0.09, 1.51, 37.21], [-6.46, 1.38, 37.21], [-2.08, 1.64, 37.21], [-6.46, 4.6, 37.21], [-2.08, 4.33, 37.21], [-8.35, 0.03, 35.87], [-0.19, 2.99, 35.87], [-2.18, 2.99, 35.74], [-6.36, 0.03, 35.74], [-4.37, 0.03, 35.61], [-4.17, 2.99, 35.61], [-7.4, 2.99, 34.32], [-1.21, 0.03, 34.36], [-4.26, 1.51, 34.3], [-4.25, 4.47, 34.3], [-2.29, 4.31, 34.26], [-6.25, 4.59, 34.25], [-2.29, 1.67, 34.24], [-6.25, 1.39, 34.28], [-4.21, 3.0, 32.91], [-4.38, 0.04, 32.95], [-6.34, 0.05, 32.86], [-2.25, 3.0, 32.7], [-0.05, 3.0, 32.58], [-8.31, 0.03, 32.79], [-3.07, 0.02, 31.47], [-5.54, 3.06, 31.55], [-0.16, 4.55, 31.46], [-0.19, 1.43, 31.5], [-6.51, 1.4, 31.39], [-2.02, 1.62, 31.41], [-6.54, 4.67, 31.24], [-1.99, 4.36, 31.43], [-0.18, 0.05, 30.1], [-6.17, 0.19, 29.94], [-4.23, 5.68, 29.92]], "relaxed_positions_A": [[-4.18, 0.05, 7.29], [-2.09, 1.48, 7.35], [-4.18, 3.04, 7.0], [-2.09, 2.96, 9.2], [-4.18, 4.49, 9.26], [-2.09, 0.0, 9.33], [-4.18, 0.02, 11.39], [-2.09, 1.49, 11.4], [-4.18, 2.97, 11.33], [-2.09, 2.96, 13.45], [-4.18, 4.43, 13.45], [-2.09, 5.91, 13.45], [-4.18, 0.0, 15.54], [-2.09, 1.48, 15.54], [-4.18, 2.96, 15.54], [-2.09, 2.96, 17.63], [-4.18, 4.43, 17.63], [-2.09, 0.0, 17.63], [-4.18, 0.0, 19.72], [-2.09, 1.48, 19.72], [-4.18, 2.96, 19.72], [-2.09, 2.96, 21.81], [-4.18, 4.43, 21.81], [-2.09, 0.0, 21.81], [-4.18, 0.01, 23.9], [-2.09, 1.48, 23.89], [-4.18, 2.97, 23.92], [-2.08, 2.93, 26.04], [-4.19, 4.46, 26.06], [-2.08, -0.02, 25.94], [-4.13, 0.15, 28.01], [-2.08, 1.57, 27.93], [-4.21, 2.97, 28.17], [-0.0, 0.05, 7.29], [-6.27, 1.48, 7.35], [-0.0, 3.04, 7.0], [-6.27, 2.96, 9.2], [-8.36, 4.49, 9.26], [-6.27, 0.0, 9.33], [-8.36, 0.02, 11.39], [-6.27, 1.49, 11.4], [-0.0, 2.97, 11.33], [-6.27, 2.96, 13.45], [0.0, 4.43, 13.45], [-6.27, 5.91, 13.45], [-8.36, 0.0, 15.54], [-6.27, 1.48, 15.54], [0.0, 2.96, 15.54], [-6.27, 2.96, 17.63], [-8.36, 4.43, 17.63], [-6.27, 0.0, 17.63], [0.0, 0.0, 19.72], [-6.27, 1.48, 19.72], [-8.36, 2.96, 19.72], [-6.27, 2.96, 21.81], [0.0, 4.43, 21.81], [-6.27, 0.0, 21.81], [0.0, 0.01, 23.89], [-6.26, 1.49, 23.89], [-0.0, 2.96, 23.91], [-6.28, 2.99, 26.0], [-8.35, 4.46, 26.0], [-6.27, 0.0, 25.95], [-8.38, 0.17, 28.03], [-6.26, 1.5, 27.97], [-8.33, 3.07, 28.23], [-4.63, -0.07, 50.43], [-6.33, -0.08, 50.01], [-8.22, -0.09, 50.06], [-3.31, -0.08, 49.05], [-5.57, 2.87, 48.43], [-0.24, 4.48, 48.66], [-0.24, 1.26, 48.66], [-6.59, 1.31, 48.69], [-2.07, 1.43, 48.74], [-6.58, 4.42, 48.69], [-2.07, 4.31, 48.74], [-8.35, -0.08, 47.29], [-0.2, 2.87, 47.56], [-2.27, 2.87, 47.5], [-6.38, -0.09, 47.21], [-4.43, -0.08, 47.18], [-4.2, 2.87, 47.18], [-7.47, 2.87, 45.85], [-1.27, -0.08, 45.78], [-4.26, 1.38, 45.84], [-4.26, 4.36, 45.84], [-2.31, 4.19, 45.85], [-6.28, 4.45, 45.82], [-2.31, 1.55, 45.85], [-6.28, 1.29, 45.82], [-4.2, 2.87, 44.51], [-4.4, -0.08, 44.51], [-6.39, -0.08, 44.38], [-2.21, 2.87, 44.38], [-0.22, 2.87, 44.25], [-8.38, -0.09, 44.25], [-3.25, -0.09, 42.91], [-5.35, 2.87, 42.91], [-0.12, 4.35, 42.91], [-0.12, 1.39, 42.91], [-6.49, 1.26, 42.91], [-2.11, 1.53, 42.91], [-6.49, 4.49, 42.91], [-2.11, 4.21, 42.91], [-8.38, -0.09, 41.57], [-0.22, 2.87, 41.57], [-2.21, 2.87, 41.44], [-6.39, -0.08, 41.44], [-4.4, -0.08, 41.31], [-4.2, 2.87, 41.31], [-7.43, 2.87, 39.98], [-1.17, -0.08, 39.98], [-4.3, 1.39, 39.98], [-4.3, 4.35, 39.97], [-2.31, 4.21, 39.97], [-6.29, 4.48, 39.97], [-2.31, 1.53, 39.97], [-6.29, 1.26, 39.97], [-4.2, 2.87, 38.64], [-4.4, -0.08, 38.64], [-6.39, -0.08, 38.51], [-2.21, 2.87, 38.51], [-0.22, 2.87, 38.38], [-8.38, -0.09, 38.38], [-3.25, -0.09, 37.04], [-5.35, 2.87, 37.04], [-0.12, 4.35, 37.04], [-0.12, 1.39, 37.04], [-6.49, 1.26, 37.04], [-2.11, 1.53, 37.04], [-6.49, 4.49, 37.04], [-2.11, 4.21, 37.04], [-8.38, -0.09, 35.7], [-0.22, 2.87, 35.7], [-2.21, 2.87, 35.57], [-6.39, -0.08, 35.57], [-4.4, -0.08, 35.44], [-4.2, 2.87, 35.44], [-7.41, 2.87, 34.12], [-1.24, -0.09, 34.16], [-4.3, 1.4, 34.11], [-4.29, 4.35, 34.11], [-2.33, 4.2, 34.12], [-6.28, 4.48, 34.12], [-2.33, 1.55, 34.1], [-6.28, 1.27, 34.14], [-4.26, 2.88, 32.71], [-4.4, -0.08, 32.8], [-6.37, -0.08, 32.7], [-2.29, 2.88, 32.53], [-0.12, 2.87, 32.45], [-8.33, -0.1, 32.64], [-3.07, -0.09, 31.32], [-5.4, 2.92, 31.07], [-0.17, 4.4, 31.28], [-0.19, 1.32, 31.36], [-6.51, 1.28, 31.26], [-2.04, 1.51, 31.26], [-6.54, 4.53, 31.12], [-2.01, 4.25, 31.3], [-0.22, -0.04, 29.98], [-6.19, 0.03, 29.82], [-4.25, 5.46, 29.82]], "largest_force_eV_per_A": 0.07}, "notes_on_the_results": {"warnings": ["Alone, the slab of NbFeSb has states deep in its gap, as a face that isn't fully reconstructed does. Its bare levels, the dipole and the work may therefore be far from a real surface's, and so may the line-up where the crystals hardly bond.", "ZnGa₂O₄'s bare levels, and so the dipole, are those of its partly filled plane, and may be far from a real surface's. So may the line-up, where the crystals hardly bond.", "The joined cell has next to no gap in r²SCAN, so the offsets depend on how the states there are filled."]}, "run_times": ["structure search with the learned potential PET-MAD and D3 (164 atoms): 364 s on 16 vCPUs (AMD EPYC).", "r²SCAN+rVV10 potentials and edges of a bulk crystal in our DFT code, 2 runs (3 to 14 atoms): 3 to 4 s each on 16 vCPUs (AMD EPYC).", "HSE06 band edges of a bulk crystal in our DFT code, 2 runs (3 to 14 atoms): 11 to 18 s each on 16 vCPUs (AMD EPYC, Intel Xeon).", "r²SCAN+rVV10 relaxation of a slab in our DFT code, 3 runs (66 to 164 atoms): 81 to 2,319 s each on 16 vCPUs (AMD EPYC, Intel Xeon).", "r²SCAN+rVV10 single point of a slab in our DFT code, 3 runs (66 to 164 atoms): 95 to 319 s each on 16 vCPUs (AMD EPYC, Intel Xeon)."]}